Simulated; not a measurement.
{"material": "I4₁/amd ScVO₄(101) on P-4m2 InGaP₂(112) [zincblende (110)]", "family": "junctions of semiconductors and insulators", "design": {"substrate": "InGaP2", "film": "ScVO4", "fit": 1}, "method": "One abrupt interface between two stoichiometric slabs in vacuum, at 0 K, with the film strained to the substrate. Indices are on the axes of each space group's standard setting. Each crystal was relaxed beforehand in r²SCAN+rVV10 in VASP. The learned potential PET-MAD ranked its faces and endings, and with D3 chose the arrangement, and but for magnetic metals and some other magnets set the film's thinning and inner displacements and each slab's far face, which DFT holds as they are. r²SCAN+rVV10 in our DFT code (PAW, 480 eV, dipole correction) relaxed up to 6 Å on each side of the interface, and the same atoms of each slab alone, for up to three pairs of endings. The values are those of the pair with the highest work of separation less the cost of its two cuts, which is the potential's less what the bare slabs gain in DFT. Band edges are those of the unstrained bulk crystals in HSE06, plus any spin–orbit shift from r²SCAN in VASP, lined up by the atoms' potentials in each slab's middle, and followed to the interface along any field there.", "check_against_measurements": {"summary": "The valence offsets were compared with published measurements on 103 pairs, whatever face was measured, and the conduction offsets on 40, many of them derived from measured gaps. They were 0.91 and 0.93 eV off (root mean square). Half of the valence offsets were within 0.38 eV, but 19 missed by over 1 eV, and the worst by 3.9 eV. Sorted afterwards, those with a face that is said to be made neutral by a partly filled plane, or with a warning of a field, did no better than predicting no change, and those with a gap of over 6 eV were about 1.2 eV off. The work and the dipole are unchecked. About a fifth of the library was added after this comparison: most of its magnets, ordered alloys and semimetals, every crystal of over 24 atoms, and those with Pr, Nd or a noble gas.", "properties": {"valence offset": {"bar": "missed, with a mean error in a change of 0.92 eV, against a bar of 0.35 and 1.76 for predicting no change", "least_change_taken_as_resolved": "0.95 eV"}, "conduction offset": {"bar": "missed, with a mean error in a change of 0.70 eV, against a bar of 0.35 and 1.42 for predicting no change", "least_change_taken_as_resolved": "0.95 eV"}}}, "warnings": ["InGaP₂ is a small ordered cell, which stands for a crystal whose mixed atoms are usually disordered. Its gap and band edges may differ from a random one's by a few tenths of an eV.", "Nothing tests how far the two crystals would react in time, or whether this interface could be grown. Other faces, endings or oxygen contents can give very different values."], "caution": "Some of these results are doubtful; see the notes after them.", "substrate": {"formula": "InGaP2", "space_group": "P-4m2", "lattice_lengths_A": [3.985, 3.985, 5.709], "face": "(112)", "cells_in_the_ending": 1, "outer_planes_before_relaxing": "InGaP₂, InGaP₂ at 2.1 Å", "on_the_relaxed_bare_face": "each element's outermost atom lies at a depth of 0.0 Å for P, 0.7 Å for In and 0.8 Å for Ga", "hse06_gap_eV": 1.78, "r2scan_rvv10_gap_without_spin_orbit_coupling_eV": 1.39, "spin_orbit_coupling_included": true, "bare_ionisation_energy_eV": 5.57, "bare_electron_affinity_eV": 3.79}, "film": {"formula": "ScVO4", "space_group": "I4_1/amd", "lattice_lengths_A": [6.775, 6.775, 6.118], "face": "(101)", "cells_in_the_ending": 1, "outer_planes_before_relaxing": "Sc, O₃ at 0.4 Å, VO at 1.1 Å, VO at 2.3 Å", "on_the_relaxed_bare_face": "each element's outermost atom lies at a depth of 0.0 Å for O, 0.3 Å for Sc and 0.8 Å for V", "note": "The lattice lengths are the unstrained crystal's, and the bare levels the strained film's.", "hse06_gap_eV": 4.14, "r2scan_rvv10_gap_without_spin_orbit_coupling_eV": 2.99, "spin_orbit_coupling_included": false, "bare_ionisation_energy_eV": 7.74, "bare_electron_affinity_eV": 3.6}, "fit": "3 cells of ScVO₄(101) on 2 of InGaP₂(112), with [1-1-1] along [1-10], in 90.4 Å² and 232 atoms; the film is strained by +1.1% and −3.5% in the plane and +1.5% along its normal", "values": {"valence_offset_eV": -3.08, "conduction_offset_eV": -0.72, "work_of_separation_J_per_m2": 0.53, "shortest_distance_across_A": 2.11, "interface_dipole_eV": -0.9, "alignment": "staggered (type II), with the lower conduction edge in ScVO₄ and the higher valence edge in InGaP₂"}, "standard_errors": {}, "definitions": {"valence_offset_eV": "The film's valence edge less the substrate's.", "conduction_offset_eV": "The film's conduction edge less the substrate's.", "work_of_separation_J_per_m2": "The energy to part the interface into two relaxed slabs, with the film still strained.", "shortest_distance_across_A": "The shortest distance between an atom of the substrate and one of the film.", "interface_dipole_eV": "How far joining raises the film's levels against the substrate's, from where a common vacuum level puts them."}, "search": ["the learned potential PET-MAD, with D3's dispersion, relaxed 32 placings, and has a work of separation of 0.60 J/m² for this one", "InGaP₂ ends, before relaxing and in one cell of its face, in InGaP₂, InGaP₂ at 2.1 Å", "ScVO₄ ends, before relaxing and in one cell of its face, in Sc, O₃ at 0.4 Å, VO at 1.1 Å, VO at 2.3 Å", "InGaP₂'s indices are on its ordered cell's axes, and its (112) is the (110) face of its parent zincblende"], "other_endings": [], "bonding": "shortest distance across 2.11 Å (O–Ga, the film's atom first); contacts within 1.17 times their covalent radii and 0.7 Å of both atoms' shortest: O–Ga 1.1 per nm² at 2.11 Å, O–In 2.2 per nm² at 2.28–2.32 Å, Sc–P 2.2 per nm² at 2.70–2.77 Å", "structure": {"cell_A": [[5.635, 0.0, 0.0], [0.0, 16.044, 0.0], [0.0, 0.0, 53.76]], "symbols": "P In Ga P P In Ga P P In Ga P P In Ga P P In Ga P P In Ga P P In Ga P P In Ga P P In Ga P P In Ga P P In Ga P P In Ga P P In Ga P P In Ga P P In Ga P P In Ga P P In Ga P P In Ga P P In Ga P P In Ga P P In Ga P P In Ga P Sc O O O O V V O O O O Sc Sc O O O O V V O O O O Sc Sc O O O O V V O O O O Sc Sc O O O O V V O O O O Sc Sc O O O O V V O O O O Sc Sc O O O O V V O O O O Sc Sc O O O O V V O O O O Sc Sc O O O O V V O O O O Sc Sc O O O O V V O O O O Sc Sc O O O O V V O O O O Sc Sc O O O O V V O O O O Sc Sc O O O O V V O O O O Sc", "substrate_atoms": 88, "positions_from_the_learned_potential_A": [[4.18, 1.66, 6.97], [5.26, 3.82, 7.64], [5.23, 7.75, 7.7], [3.95, 5.89, 7.13], [1.4, 7.71, 9.19], [2.82, 1.78, 9.15], [2.81, 5.79, 9.22], [1.41, 3.87, 9.37], [4.22, 5.73, 11.17], [5.62, 7.84, 11.3], [5.62, 3.8, 11.29], [4.18, 1.89, 11.32], [1.41, 3.74, 13.19], [2.82, 5.83, 13.27], [2.82, 1.82, 13.27], [1.41, 7.92, 13.36], [4.23, 1.76, 15.19], [-0.0, 3.85, 15.28], [-0.0, 7.86, 15.28], [4.23, 5.95, 15.36], [1.41, 7.8, 17.2], [2.82, 1.87, 17.28], [2.82, 5.89, 17.28], [1.41, 3.97, 17.37], [4.23, 5.83, 19.2], [-0.0, 7.92, 19.29], [-0.0, 3.91, 19.29], [4.23, 1.99, 19.37], [1.41, 3.85, 21.21], [2.82, 5.94, 21.29], [2.82, 1.93, 21.29], [1.41, 0.01, 21.38], [4.2, 1.83, 23.2], [5.59, 3.92, 23.27], [0.02, 8.01, 23.31], [4.27, 6.07, 23.3], [1.41, 7.86, 25.23], [2.88, 2.0, 25.36], [2.81, 5.94, 25.15], [1.43, 4.05, 25.27], [3.89, 5.78, 27.14], [5.44, 0.04, 27.37], [5.57, 4.12, 27.07], [4.23, 2.24, 27.45], [4.18, 9.68, 6.97], [5.26, 11.84, 7.64], [5.23, 15.77, 7.7], [3.95, 13.91, 7.13], [1.4, 15.73, 9.19], [2.82, 9.8, 9.15], [2.81, 13.81, 9.22], [1.41, 11.9, 9.37], [4.22, 13.75, 11.17], [5.62, 15.86, 11.3], [5.62, 11.82, 11.29], [4.18, 9.91, 11.32], [1.41, 11.76, 13.19], [2.82, 13.86, 13.27], [2.82, 9.84, 13.27], [1.41, 15.95, 13.36], [4.23, 9.78, 15.19], [-0.0, 11.88, 15.28], [-0.0, 15.89, 15.28], [4.23, 13.97, 15.36], [1.41, 15.83, 17.2], [2.82, 9.9, 17.28], [2.82, 13.91, 17.28], [1.41, 11.99, 17.37], [4.23, 13.85, 19.2], [-0.0, 15.94, 19.29], [-0.0, 11.93, 19.29], [4.23, 10.01, 19.37], [1.41, 11.87, 21.21], [2.82, 13.96, 21.29], [2.82, 9.95, 21.29], [1.41, 8.03, 21.38], [4.19, 9.88, 23.25], [5.63, 11.96, 23.3], [0.02, 15.99, 23.35], [4.22, 14.07, 23.4], [1.39, 15.98, 25.33], [2.86, 9.93, 25.47], [2.79, 14.06, 25.34], [1.49, 12.07, 25.36], [4.11, 13.91, 27.29], [5.31, 7.78, 27.1], [5.35, 12.0, 26.86], [4.32, 10.07, 27.57], [2.17, 7.85, 46.46], [0.8, 6.45, 46.79], [4.91, 4.26, 46.78], [2.24, 3.78, 46.18], [3.75, 6.71, 46.21], [5.13, 5.74, 45.99], [2.36, 3.69, 44.55], [1.91, 8.02, 44.44], [5.26, 5.65, 44.24], [4.71, 8.46, 43.79], [2.44, 5.22, 43.78], [3.36, 6.99, 43.31], [0.62, 4.93, 42.48], [3.02, 8.81, 41.96], [1.55, 6.71, 41.95], [4.38, 6.24, 41.71], [2.14, 3.8, 41.23], [1.66, 8.2, 41.13], [4.61, 6.1, 40.03], [0.37, 5.15, 39.92], [1.88, 8.05, 39.45], [3.24, 5.51, 39.19], [4.73, 7.56, 39.15], [1.83, 4.06, 38.79], [2.94, 7.29, 37.76], [1.53, 5.84, 37.36], [0.04, 3.79, 37.39], [1.01, 8.64, 37.1], [4.4, 6.2, 36.62], [0.16, 5.25, 36.52], [1.23, 8.5, 35.42], [2.63, 7.55, 35.31], [0.33, 5.17, 34.8], [5.52, 7.86, 34.64], [3.25, 4.63, 34.64], [4.06, 6.5, 34.37], [1.5, 4.31, 33.19], [3.85, 8.2, 32.85], [2.65, 6.0, 32.82], [0.66, 5.34, 31.4], [1.03, 8.45, 32.22], [2.51, 7.53, 32.05], [0.09, 5.47, 29.85], [1.01, 4.38, 28.78], [2.64, 7.55, 30.42], [4.14, 4.96, 29.91], [0.19, 7.14, 29.21], [0.77, 8.8, 30.22], [4.05, 2.5, 46.46], [2.68, 1.1, 46.79], [1.15, 14.96, 46.78], [4.12, 14.47, 46.18], [5.63, 1.36, 46.21], [1.37, 0.39, 45.99], [4.24, 14.39, 44.55], [3.79, 2.67, 44.44], [1.5, 0.3, 44.24], [0.95, 3.11, 43.79], [4.31, 15.91, 43.78], [5.24, 1.64, 43.31], [2.5, 15.63, 42.48], [4.9, 3.46, 41.96], [3.43, 1.36, 41.95], [0.62, 0.89, 41.71], [4.02, 14.5, 41.23], [3.54, 2.85, 41.13], [0.85, 0.75, 40.03], [2.24, 15.84, 39.92], [3.76, 2.71, 39.45], [5.12, 0.16, 39.19], [0.97, 2.21, 39.15], [3.71, 14.75, 38.79], [4.82, 1.94, 37.76], [3.41, 0.49, 37.36], [1.91, 14.49, 37.39], [2.88, 3.3, 37.1], [0.64, 0.85, 36.62], [2.04, 15.95, 36.52], [3.11, 3.15, 35.42], [4.5, 2.2, 35.31], [2.18, 15.83, 34.8], [1.77, 2.56, 34.51], [5.06, 15.35, 34.59], [0.31, 1.13, 34.11], [3.33, 15.07, 33.26], [5.53, 3.06, 32.83], [4.06, 0.9, 32.81], [1.13, 0.47, 32.19], [2.76, 3.36, 31.81], [4.21, 2.4, 31.97], [1.47, 0.28, 30.53], [2.88, 15.38, 30.5], [4.52, 2.21, 30.36], [0.22, 15.61, 29.49], [1.76, 1.73, 29.76], [2.84, 3.4, 29.61], [0.29, 13.2, 46.46], [4.55, 11.8, 46.79], [3.03, 9.61, 46.78], [0.37, 9.12, 46.18], [1.87, 12.05, 46.21], [3.25, 11.08, 45.99], [0.48, 9.04, 44.55], [0.03, 13.37, 44.44], [3.38, 11.0, 44.24], [2.83, 13.81, 43.79], [0.56, 10.57, 43.78], [1.48, 12.33, 43.31], [4.38, 10.28, 42.48], [1.14, 14.16, 41.96], [5.31, 12.05, 41.95], [2.5, 11.59, 41.71], [0.26, 9.15, 41.23], [5.42, 13.55, 41.13], [2.73, 11.44, 40.03], [4.12, 10.5, 39.92], [0.01, 13.4, 39.45], [1.36, 10.86, 39.19], [2.85, 12.91, 39.15], [5.59, 9.41, 38.79], [1.07, 12.63, 37.76], [5.29, 11.19, 37.36], [3.79, 9.14, 37.39], [4.76, 13.99, 37.1], [2.52, 11.55, 36.62], [3.92, 10.6, 36.52], [4.99, 13.85, 35.42], [0.75, 12.9, 35.31], [4.1, 10.45, 34.83], [3.63, 13.24, 34.59], [1.3, 9.99, 34.59], [2.21, 11.8, 34.18], [5.17, 9.74, 33.17], [1.94, 13.65, 32.75], [0.41, 11.55, 32.78], [3.17, 11.02, 32.46], [4.79, 14.12, 32.08], [0.54, 13.06, 31.97], [3.41, 10.86, 30.78], [4.83, 9.85, 30.85], [0.65, 13.0, 30.33], [2.06, 10.23, 29.96], [3.66, 12.35, 30.09], [4.42, 14.18, 30.01]], "relaxed_positions_A": [[4.18, 1.66, 6.97], [5.26, 3.82, 7.64], [5.23, 7.75, 7.7], [3.95, 5.89, 7.13], [1.4, 7.71, 9.19], [2.82, 1.78, 9.15], [2.81, 5.79, 9.22], [1.41, 3.87, 9.37], [4.22, 5.73, 11.17], [5.62, 7.84, 11.3], [5.62, 3.8, 11.29], [4.18, 1.89, 11.32], [1.41, 3.74, 13.19], [2.82, 5.83, 13.27], [2.82, 1.82, 13.27], [1.41, 7.92, 13.36], [4.23, 1.76, 15.19], [0.0, 3.85, 15.28], [0.0, 7.86, 15.28], [4.23, 5.95, 15.36], [1.41, 7.8, 17.2], [2.82, 1.87, 17.28], [2.82, 5.89, 17.28], [1.41, 3.97, 17.37], [4.23, 5.83, 19.2], [0.0, 7.92, 19.29], [0.0, 3.91, 19.29], [4.23, 1.99, 19.37], [1.41, 3.85, 21.21], [2.82, 5.94, 21.29], [2.82, 1.93, 21.29], [1.41, 0.01, 21.38], [4.2, 1.82, 23.22], [5.59, 3.91, 23.25], [0.02, 8.0, 23.3], [4.27, 6.06, 23.31], [1.41, 7.86, 25.25], [2.88, 2.0, 25.37], [2.81, 5.94, 25.15], [1.42, 4.04, 25.27], [3.84, 5.75, 27.19], [5.44, 0.0, 27.33], [5.54, 4.12, 27.05], [4.25, 2.22, 27.48], [4.18, 9.68, 6.97], [5.26, 11.84, 7.64], [5.23, 15.77, 7.7], [3.95, 13.91, 7.13], [1.4, 15.73, 9.19], [2.82, 9.8, 9.15], [2.81, 13.81, 9.22], [1.41, 11.9, 9.37], [4.22, 13.75, 11.17], [5.62, 15.86, 11.3], [5.62, 11.82, 11.29], [4.18, 9.91, 11.32], [1.41, 11.76, 13.19], [2.82, 13.86, 13.27], [2.82, 9.84, 13.27], [1.41, 15.95, 13.36], [4.23, 9.78, 15.19], [0.0, 11.88, 15.28], [0.0, 15.89, 15.28], [4.23, 13.97, 15.36], [1.41, 15.83, 17.2], [2.82, 9.9, 17.28], [2.82, 13.91, 17.28], [1.41, 11.99, 17.37], [4.23, 13.85, 19.2], [0.0, 15.94, 19.29], [0.0, 11.93, 19.29], [4.23, 10.01, 19.37], [1.41, 11.87, 21.21], [2.82, 13.96, 21.29], [2.82, 9.95, 21.29], [1.41, 8.03, 21.38], [4.18, 9.87, 23.27], [5.63, 11.94, 23.3], [0.02, 15.99, 23.33], [4.24, 14.07, 23.41], [1.4, 15.97, 25.33], [2.88, 9.92, 25.49], [2.8, 14.06, 25.33], [1.5, 12.07, 25.38], [4.08, 13.89, 27.32], [5.27, 7.76, 27.07], [5.38, 11.99, 26.89], [4.33, 10.07, 27.62], [2.16, 7.86, 46.42], [0.78, 6.47, 46.75], [4.89, 4.28, 46.74], [2.23, 3.79, 46.14], [3.74, 6.72, 46.17], [5.12, 5.75, 45.95], [2.35, 3.71, 44.51], [1.89, 8.04, 44.41], [5.24, 5.67, 44.2], [4.69, 8.47, 43.76], [2.42, 5.23, 43.75], [3.35, 7.0, 43.28], [0.61, 4.95, 42.44], [3.01, 8.83, 41.92], [1.54, 6.72, 41.91], [4.37, 6.26, 41.67], [2.13, 3.82, 41.19], [1.65, 8.22, 41.09], [4.59, 6.11, 39.99], [0.35, 5.16, 39.88], [1.87, 8.07, 39.41], [3.23, 5.52, 39.15], [4.71, 7.57, 39.12], [1.82, 4.07, 38.76], [2.93, 7.3, 37.73], [1.52, 5.85, 37.32], [0.02, 3.81, 37.35], [0.99, 8.66, 37.07], [4.39, 6.22, 36.58], [0.15, 5.27, 36.48], [1.22, 8.51, 35.39], [2.61, 7.57, 35.28], [0.34, 5.18, 34.77], [5.5, 7.88, 34.61], [3.24, 4.65, 34.63], [4.04, 6.52, 34.31], [1.5, 4.32, 33.14], [3.78, 8.22, 32.83], [2.69, 6.0, 32.78], [0.67, 5.42, 31.45], [0.99, 8.44, 32.18], [2.47, 7.52, 32.0], [0.08, 5.47, 29.89], [1.0, 4.37, 28.83], [2.64, 7.58, 30.37], [4.14, 4.95, 29.99], [0.18, 7.11, 29.23], [0.74, 8.82, 30.16], [4.03, 2.52, 46.42], [2.66, 1.12, 46.75], [1.14, 14.97, 46.74], [4.11, 14.49, 46.14], [5.62, 1.37, 46.17], [1.36, 0.4, 45.95], [4.23, 14.4, 44.51], [3.77, 2.69, 44.41], [1.49, 0.32, 44.2], [0.94, 3.13, 43.76], [4.3, 15.93, 43.75], [5.23, 1.65, 43.28], [2.49, 15.64, 42.44], [4.88, 3.48, 41.92], [3.42, 1.37, 41.91], [0.61, 0.91, 41.67], [4.0, 14.51, 41.19], [3.53, 2.87, 41.09], [0.84, 0.76, 39.99], [2.23, 15.86, 39.88], [3.75, 2.72, 39.41], [5.1, 0.18, 39.15], [0.96, 2.23, 39.12], [3.69, 14.77, 38.76], [4.81, 1.95, 37.73], [3.4, 0.51, 37.32], [1.9, 14.5, 37.35], [2.87, 3.31, 37.07], [0.63, 0.87, 36.58], [2.03, 15.97, 36.48], [3.1, 3.17, 35.39], [4.49, 2.22, 35.28], [2.19, 15.83, 34.79], [1.76, 2.56, 34.48], [5.05, 15.37, 34.56], [0.28, 1.15, 34.06], [3.31, 15.1, 33.17], [5.52, 3.08, 32.8], [4.07, 0.92, 32.79], [1.14, 0.49, 32.22], [2.75, 3.36, 31.79], [4.2, 2.42, 31.93], [1.49, 0.29, 30.55], [2.91, 15.37, 30.6], [4.56, 2.21, 30.34], [0.25, 15.61, 29.52], [1.82, 1.72, 29.77], [2.84, 3.43, 29.54], [0.28, 13.21, 46.42], [4.54, 11.81, 46.75], [3.01, 9.63, 46.74], [0.35, 9.14, 46.14], [1.86, 12.07, 46.17], [3.24, 11.1, 45.95], [0.47, 9.06, 44.51], [0.02, 13.39, 44.41], [3.36, 11.02, 44.2], [2.81, 13.82, 43.76], [0.54, 10.58, 43.75], [1.47, 12.35, 43.28], [4.37, 10.3, 42.44], [1.13, 14.18, 41.92], [5.3, 12.07, 41.91], [2.49, 11.61, 41.67], [0.25, 9.16, 41.19], [5.4, 13.56, 41.09], [2.71, 11.46, 39.99], [4.11, 10.51, 39.88], [-0.01, 13.42, 39.41], [1.35, 10.87, 39.15], [2.84, 12.92, 39.12], [5.57, 9.42, 38.76], [1.05, 12.65, 37.73], [5.28, 11.2, 37.32], [3.78, 9.15, 37.35], [4.75, 14.01, 37.07], [2.51, 11.57, 36.58], [3.91, 10.62, 36.48], [4.97, 13.86, 35.39], [0.73, 12.91, 35.28], [4.11, 10.44, 34.81], [3.63, 13.23, 34.57], [1.3, 10.0, 34.57], [2.19, 11.82, 34.14], [5.15, 9.74, 33.11], [1.94, 13.65, 32.74], [0.41, 11.56, 32.76], [3.16, 11.02, 32.46], [4.8, 14.12, 32.08], [0.54, 13.06, 31.94], [3.4, 10.86, 30.77], [4.83, 9.84, 30.89], [0.65, 13.0, 30.3], [2.02, 10.27, 29.97], [3.66, 12.37, 30.13], [4.43, 14.2, 29.98]], "largest_force_eV_per_A": 0.05}, "notes_on_the_results": {"warnings": ["The slab of ScVO₄ carries a field, by which its levels are put 0.15 eV higher at the interface than in its middle. The values are less sure for that.", "The joined cell has rearranged, moving an atom of O in ScVO₄ by 1.9 Å, and another search could end elsewhere."]}, "run_times": ["structure search with the learned potential PET-MAD and D3 (232 atoms): 1,113 s on 16 vCPUs (AMD EPYC).", "r²SCAN+rVV10 potentials and edges of a bulk crystal in our DFT code, 2 runs (4 to 12 atoms): 5 to 7 s each on 16 vCPUs (AMD EPYC).", "HSE06 band edges of a bulk crystal in our DFT code, 2 runs (4 to 12 atoms): 8 to 10 s each on 16 vCPUs (AMD EPYC).", "r²SCAN+rVV10 relaxation of a slab in our DFT code, 3 runs (88 to 232 atoms): 113 to 837 s each on 16 vCPUs (AMD EPYC, Intel Xeon).", "r²SCAN+rVV10 single point of a slab in our DFT code, 3 runs (88 to 232 atoms): 57 to 447 s each on 16 vCPUs (AMD EPYC, Intel Xeon)."]}